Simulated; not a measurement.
{"formula": "Rb3BO3", "space_group": "P2_1/c", "property": "band gap", "method": {"name": "HSE06, without phonons or spin–orbit coupling, but for the values that name the coupling", "program": "dft", "known_error": "In our tests on crystals other than halides to which it gave 4 to 6 eV, HSE06 missed 14 measured band gaps by 0.4 eV on average, nearly always too narrow, and 28 edges of absorption by as much, either way."}, "notes": ["Coordinates of k are in the reciprocal axes of the conventional cell."], "values": {"band_gap_eV": 4.18, "gap_type": "direct", "valence_top_at": "Γ", "conduction_bottom_at": "Γ", "least_direct_gap_eV": 4.18, "band_gap_with_spin_orbit_eV": 4.18}, "structure": {"cell": {"a": 6.726, "b": 9.437, "c": 10.744, "beta": 127.91}, "sites": [["Rb", "4e", 0.1517, 0.2202, 0.3013], ["Rb", "4e", 0.2708, 0.6046, 0.065], ["Rb", "4e", 0.2909, 0.0027, 0.0456], ["B", "4e", 0.4118, 0.681, 0.8379], ["O", "4e", 0.2478, 0.5656, 0.7788], ["O", "4e", 0.3687, 0.7038, 0.3993], ["O", "4e", 0.3807, 0.1819, 0.6624]], "relaxed_in": "r²SCAN", "starting_structure": "a guess, made by putting other elements into another crystal's structure, and relaxing or resizing it with learned potentials"}, "ground_state": {"method": "r²SCAN", "program": "dft", "energy_above_hull_meV_per_atom": 0, "band_gap_eV": 3.21, "magnetic_order": "none"}, "notes_on_the_results": {"notes": ["The valence bands are as high at the zone-boundary point k = (0.5, 0, 0), to within 0.01 eV.", "Spin–orbit coupling doesn't change the gap in r²SCAN on this structure, and so is taken not to change HSE06's."]}, "run_times": {"this_property": ["HSE06 single point with band energies (28 atoms, 12 k-points, bands at 6 k-points): 20 s on 16 vCPUs (Intel Xeon).", "r²SCAN+SOC single point with band energies (28 atoms, 24 k-points, with a search for the band edges over many further k-points): 32 s on 16 vCPUs (Intel Xeon).", "Together these used 14 vCPU-minutes.", "Of these, the runs added for a study of the band edges with spin–orbit coupling (methods run: r²SCAN+SOC) used 8.5 vCPU-minutes.", "A calculation may also rest on runs that weren't added for it."]}}